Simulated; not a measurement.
{"formula": "TiIrCu", "space_group": "Cmcm", "property": "plasma frequency and Fermi velocity", "method": {"name": "r²SCAN", "program": "The DFT code and BoltzTraP2 26.3.1", "known_error": "In our tests on 28 metals, its plasma frequencies missed the measured ones by 13% in the median and were mostly too high, most of all in the magnets Fe and FeSn, at 1.7 and 2.6 times the measured."}, "notes": ["BoltzTraP2 interpolated the bands from 7312 irreducible k-points. The sums over the Fermi surface are at 300 K, without spin–orbit coupling. The plasma frequency is Drude's, unscreened. All electrons are taken to have one mean free path λ, which isn't calculated. Correlations that make electrons heavier are left out."], "structure": {"cell": {"a": 4.185, "b": 8.541, "c": 4.855}, "sites": [["Ti", "4c", 0, 0.2876, 0.25], ["Ir", "4c", 0, 0.6058, 0.25], ["Cu", "4a", 0, 0, 0]], "relaxed_in": "r²SCAN", "starting_structure": "a guess, made by putting other elements into a known structure and scaling its cell"}, "values": {"plasma_frequency_eV": 3.65, "rms_fermi_velocity_1e5_m_per_s": 3.11, "resistivity_times_mean_free_path_1e-16_ohm_m2": 13.5, "lowest_plasma_frequency_eV": 3.05, "highest_plasma_frequency_eV": 4.11, "resistivity_times_mean_free_path_along_best_axis_1e-16_ohm_m2": 12.2, "resistivity_times_mean_free_path_along_worst_axis_1e-16_ohm_m2": 17.3}, "ground_state": {"method": "r²SCAN", "program": "dft", "energy_above_hull_meV_per_atom": 99, "magnetic_order": "none"}, "notes_on_the_results": {"notes": ["The plasma frequency is 4.11 eV along a, 3.70 along c and 3.05 along b, with a root mean square of 3.65. On their own k-mesh, these sums have 0.76 states per eV and atom at the Fermi level.", "The resistivity times λ is 12.2 × 10⁻¹⁶ Ω m² along c, 12.3 along a and 17.3 along b, with a harmonic mean of 13.5."]}, "run_times": {"this_property": ["r²SCAN single point with band energies, 5 runs (6 atoms, 480 k-points): from 18 s (bands at 156 k-points) to 26 s (bands at 320 k-points) on 4 vCPUs (AMD EPYC), summing to 2.0 min.", "r²SCAN single point with band energies, 9 runs (6 atoms, 480 k-points): from 7 s (bands at 384 k-points) to 16 s (bands at 1,463 k-points) on 16 vCPUs (AMD EPYC), summing to 1.9 min.", "BoltzTraP2, band interpolation and Boltzmann transport, 4 runs (6 atoms, 5 bands): from 4 s (156 irreducible k-points) to 42 s (2,707 irreducible k-points) on 4 vCPUs (AMD EPYC), summing to 58 s.", "BoltzTraP2, band interpolation and Boltzmann transport (6 atoms, 5 bands, 7,312 irreducible k-points): 3.5 min on 32 vCPUs (AMD EPYC).", "Together these used 2.6 vCPU-hours."]}}